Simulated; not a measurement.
{"material": "P6₃mc AlN(11-20) on Pbcn BiVO₄(010)", "family": "junctions of semiconductors and insulators", "design": {"substrate": "BiVO4 Pbcn", "film": "AlN", "fit": 1}, "method": "One abrupt interface between two stoichiometric slabs in vacuum, at 0 K, with the film strained to the substrate. Indices are on the axes of each space group's standard setting. Each crystal was relaxed beforehand in r²SCAN+rVV10 in VASP. The learned potential PET-MAD ranked its faces and endings, and with D3 chose the arrangement, and but for magnetic metals and some other magnets set the film's thinning and inner displacements and each slab's far face, which DFT holds as they are. r²SCAN+rVV10 in our DFT code (PAW, 480 eV, dipole correction) relaxed up to 6 Å on each side of the interface, and the same atoms of each slab alone, for up to three pairs of endings. The values are those of the pair with the highest work of separation less the cost of its two cuts, which is the potential's less what the bare slabs gain in DFT. Band edges are those of the unstrained bulk crystals in HSE06, plus any spin–orbit shift from r²SCAN in VASP, lined up by the atoms' potentials in each slab's middle, and followed to the interface along any field there.", "check_against_measurements": {"summary": "The valence offsets were compared with published measurements on 103 pairs, whatever face was measured, and the conduction offsets on 40, many of them derived from measured gaps. They were 0.91 and 0.93 eV off (root mean square). Half of the valence offsets were within 0.38 eV, but 19 missed by over 1 eV, and the worst by 3.9 eV. Sorted afterwards, those with a face that is said to be made neutral by a partly filled plane, or with a warning of a field, did no better than predicting no change, and those with a gap of over 6 eV were about 1.2 eV off. The work and the dipole are unchecked. About a fifth of the library was added after this comparison: most of its magnets, ordered alloys and semimetals, every crystal of over 24 atoms, and those with Pr, Nd or a noble gas.", "properties": {"valence offset": {"bar": "missed, with a mean error in a change of 0.92 eV, against a bar of 0.35 and 1.76 for predicting no change", "least_change_taken_as_resolved": "0.95 eV"}, "conduction offset": {"bar": "missed, with a mean error in a change of 0.70 eV, against a bar of 0.35 and 1.42 for predicting no change", "least_change_taken_as_resolved": "0.95 eV"}}}, "warnings": ["Nothing tests how far the two crystals would react in time, or whether this interface could be grown. Other faces, endings or oxygen contents can give very different values."], "caution": "Some of these results are doubtful; see the notes after them.", "substrate": {"formula": "BiVO4", "space_group": "Pbcn", "lattice_lengths_A": [5.014, 11.925, 5.257], "face": "(010)", "cells_in_the_ending": 1, "outer_planes_before_relaxing": "O₂, BiV at 1.0 Å, O₂ at 1.9 Å, O₂ at 2.7 Å", "on_the_relaxed_bare_face": "each element's outermost atom lies at a depth of 0.0 Å for O, 0.9 Å for V and 1.0 Å for Bi", "hse06_gap_eV": 3.55, "r2scan_rvv10_gap_without_spin_orbit_coupling_eV": 2.7, "spin_orbit_coupling_included": true, "bare_ionisation_energy_eV": 8.15, "bare_electron_affinity_eV": 4.6}, "film": {"formula": "AlN", "space_group": "P6_3mc", "lattice_lengths_A": [3.102, 3.102, 4.972], "face": "(11-20)", "cells_in_the_ending": 1, "outer_planes_before_relaxing": "Al₂N₂, Al₂N₂ at 1.6 Å", "on_the_relaxed_bare_face": "each element's outermost atom lies at a depth of 0.0 Å for N and 0.2 Å for Al", "note": "The lattice lengths are the unstrained crystal's, and the bare levels the strained film's.", "hse06_gap_eV": 5.64, "r2scan_rvv10_gap_without_spin_orbit_coupling_eV": 4.88, "spin_orbit_coupling_included": false, "bare_ionisation_energy_eV": 6.81, "bare_electron_affinity_eV": 1.16}, "fit": "1 cell of AlN(11-20) on 1 of BiVO₄(010), with [0001] along [100], in 26.4 Å² and 96 atoms; the film is strained by +0.8% and −2.1% in the plane and +0.6% along its normal", "values": {"valence_offset_eV": 0.27, "conduction_offset_eV": 2.36, "work_of_separation_J_per_m2": 2.12, "shortest_distance_across_A": 1.79, "interface_dipole_eV": -1.08, "alignment": "staggered (type II), with the lower conduction edge in BiVO₄ and the higher valence edge in AlN"}, "standard_errors": {}, "definitions": {"valence_offset_eV": "The film's valence edge less the substrate's.", "conduction_offset_eV": "The film's conduction edge less the substrate's.", "work_of_separation_J_per_m2": "The energy to part the interface into two relaxed slabs, with the film still strained.", "shortest_distance_across_A": "The shortest distance between an atom of the substrate and one of the film.", "interface_dipole_eV": "How far joining raises the film's levels against the substrate's, from where a common vacuum level puts them."}, "search": ["the learned potential PET-MAD, with D3's dispersion, relaxed 32 placings, and has a work of separation of 2.18 J/m² for this one", "BiVO₄ ends, before relaxing and in one cell of its face, in O₂, BiV at 1.0 Å, O₂ at 1.9 Å, O₂ at 2.7 Å", "AlN ends, before relaxing and in one cell of its face, in Al₂N₂, Al₂N₂ at 1.6 Å"], "other_endings": [], "bonding": "shortest distance across 1.79 Å (Al–O, the film's atom first); contacts within 1.17 times their covalent radii and 0.7 Å of both atoms' shortest: Al–O 7.6 per nm² at 1.79–1.81 Å, N–V 3.8 per nm² at 2.06 Å", "structure": {"cell_A": [[5.014, 0.0, 0.0], [0.0, 5.257, 0.0], [0.0, 0.0, 56.0]], "symbols": "O O Bi V O O O O V Bi O O O O Bi V O O O O V Bi O O O O Bi V O O O O V Bi O O O O Bi V O O O O V Bi O O Al Al N N Al Al N N Al Al N N Al Al N N Al Al N N Al Al N N Al Al N N Al Al N N Al Al N N Al Al N N Al Al N N Al Al N N", "substrate_atoms": 48, "positions_from_the_learned_potential_A": [[3.27, 0.2, 7.5], [1.74, 2.43, 7.51], [0.0, 3.94, 8.48], [2.51, 1.31, 8.46], [3.79, 2.21, 9.37], [1.23, 0.42, 9.37], [1.2, 3.08, 10.22], [3.82, 4.8, 10.22], [2.51, 3.94, 11.06], [5.01, 1.32, 11.17], [1.79, 5.05, 12.09], [3.22, 2.84, 12.09], [0.74, 2.41, 13.45], [4.28, 0.21, 13.45], [2.51, 3.94, 14.34], [0.0, 1.31, 14.49], [1.28, 0.44, 15.35], [3.74, 2.19, 15.35], [3.74, 4.82, 16.16], [1.28, 3.07, 16.16], [0.0, 3.94, 17.02], [2.51, 1.31, 17.17], [4.28, 2.84, 18.06], [0.74, 5.04, 18.06], [3.24, 0.21, 19.41], [1.77, 2.41, 19.41], [0.0, 3.94, 20.3], [2.51, 1.31, 20.46], [3.79, 2.19, 21.31], [1.23, 0.44, 21.31], [1.23, 3.07, 22.12], [3.79, 4.82, 22.12], [2.51, 3.94, 22.98], [0.0, 1.31, 23.13], [1.77, 5.04, 24.03], [3.24, 2.84, 24.03], [0.69, 2.36, 25.4], [4.26, 0.14, 25.34], [2.7, 4.02, 26.22], [5.01, 1.25, 26.43], [1.4, 0.48, 27.15], [3.75, 2.2, 27.22], [3.98, 4.93, 28.01], [0.98, 3.15, 28.49], [4.93, 4.06, 29.38], [2.59, 1.21, 28.99], [3.36, 3.49, 29.95], [0.56, 0.33, 30.0], [4.98, 4.06, 48.33], [2.47, 0.25, 48.33], [3.21, 3.89, 48.5], [0.71, 0.42, 48.5], [0.07, 1.29, 47.0], [2.57, 3.03, 47.0], [3.18, 1.27, 46.96], [0.68, 3.05, 46.96], [0.06, 3.91, 45.38], [2.56, 0.4, 45.38], [3.17, 3.89, 45.4], [0.66, 0.43, 45.4], [0.06, 1.28, 43.84], [2.57, 3.04, 43.84], [3.18, 1.27, 43.84], [0.67, 3.05, 43.84], [0.06, 3.9, 42.28], [2.57, 0.41, 42.28], [3.17, 3.9, 42.28], [0.67, 0.42, 42.28], [0.06, 1.28, 40.72], [2.57, 3.04, 40.72], [3.17, 1.27, 40.72], [0.67, 3.05, 40.72], [0.06, 3.9, 39.16], [2.57, 0.41, 39.16], [3.17, 3.9, 39.16], [0.67, 0.42, 39.16], [0.06, 1.28, 37.6], [2.57, 3.04, 37.6], [3.17, 1.27, 37.6], [0.67, 3.05, 37.6], [0.06, 3.91, 36.04], [2.56, 0.41, 36.05], [3.17, 3.9, 36.05], [0.67, 0.42, 36.05], [0.06, 1.28, 34.49], [2.57, 3.03, 34.5], [3.17, 1.27, 34.5], [0.67, 3.05, 34.48], [0.07, 3.91, 32.89], [2.57, 0.4, 32.92], [3.19, 3.9, 32.96], [0.67, 0.42, 32.95], [0.03, 1.32, 31.44], [2.55, 3.01, 31.48], [3.19, 1.27, 31.43], [0.69, 3.07, 31.31]], "relaxed_positions_A": [[3.27, 0.2, 7.5], [1.74, 2.43, 7.51], [0.0, 3.94, 8.48], [2.51, 1.31, 8.46], [3.79, 2.21, 9.37], [1.23, 0.42, 9.37], [1.2, 3.08, 10.22], [3.82, 4.8, 10.22], [2.51, 3.94, 11.06], [5.01, 1.32, 11.17], [1.79, 5.05, 12.09], [3.22, 2.84, 12.09], [0.74, 2.41, 13.45], [4.28, 0.21, 13.45], [2.51, 3.94, 14.34], [0.0, 1.31, 14.49], [1.28, 0.44, 15.35], [3.74, 2.19, 15.35], [3.74, 4.82, 16.16], [1.28, 3.07, 16.16], [0.0, 3.94, 17.02], [2.51, 1.31, 17.17], [4.28, 2.84, 18.06], [0.74, 5.04, 18.06], [3.24, 0.21, 19.41], [1.77, 2.41, 19.41], [0.0, 3.94, 20.3], [2.51, 1.31, 20.46], [3.79, 2.19, 21.31], [1.23, 0.44, 21.31], [1.23, 3.07, 22.12], [3.79, 4.82, 22.12], [2.51, 3.94, 22.98], [0.0, 1.31, 23.13], [1.77, 5.04, 24.03], [3.24, 2.84, 24.03], [0.67, 2.36, 25.4], [4.29, 0.14, 25.32], [2.76, 4.05, 26.26], [5.02, 1.24, 26.43], [1.42, 0.49, 27.17], [3.75, 2.21, 27.22], [3.97, 4.94, 27.99], [0.96, 3.16, 28.55], [5.01, 4.0, 29.57], [2.65, 1.17, 28.92], [3.36, 3.53, 29.97], [0.55, 0.36, 30.03], [4.97, 4.08, 48.39], [2.46, 0.27, 48.39], [3.2, 3.91, 48.55], [0.7, 0.44, 48.55], [0.06, 1.31, 47.05], [2.56, 3.05, 47.05], [3.17, 1.29, 47.02], [0.67, 3.07, 47.02], [0.05, 3.93, 45.44], [2.55, 0.42, 45.44], [3.16, 3.91, 45.46], [0.65, 0.45, 45.46], [0.05, 1.3, 43.89], [2.55, 3.06, 43.89], [3.16, 1.29, 43.89], [0.66, 3.07, 43.89], [0.05, 3.92, 42.34], [2.55, 0.43, 42.34], [3.16, 3.92, 42.34], [0.65, 0.44, 42.34], [0.05, 1.3, 40.78], [2.55, 3.06, 40.78], [3.16, 1.29, 40.78], [0.65, 3.07, 40.78], [0.05, 3.92, 39.22], [2.55, 0.43, 39.22], [3.16, 3.92, 39.22], [0.65, 0.44, 39.22], [0.05, 1.3, 37.66], [2.55, 3.06, 37.66], [3.16, 1.29, 37.66], [0.65, 3.07, 37.66], [0.05, 3.93, 36.09], [2.55, 0.43, 36.1], [3.16, 3.92, 36.1], [0.65, 0.44, 36.1], [0.04, 1.3, 34.54], [2.56, 3.06, 34.54], [3.16, 1.29, 34.55], [0.66, 3.08, 34.51], [0.05, 3.95, 32.94], [2.56, 0.43, 32.96], [3.17, 3.92, 32.99], [0.67, 0.45, 32.98], [0.01, 1.33, 31.46], [2.56, 3.02, 31.48], [3.19, 1.3, 31.48], [0.67, 3.12, 31.31]], "largest_force_eV_per_A": 0.065}, "notes_on_the_results": {"known_limit": "Pbcn BiVO₄'s gap here, which adds spin–orbit shifts from r²SCAN in VASP to HSE06's edges at a set of k-points, is probably wider than HSE06's own. "}, "run_times": ["structure search with the learned potential PET-MAD and D3 (96 atoms): 217 s on 16 vCPUs (AMD EPYC).", "r²SCAN+rVV10 potentials and edges of a bulk crystal in our DFT code, 2 runs (4 to 24 atoms): 4 to 9 s each on 16 vCPUs (AMD EPYC).", "HSE06 band edges of a bulk crystal in our DFT code (24 atoms): 12 s on 60 vCPUs (AMD EPYC).", "HSE06 band edges of a bulk crystal in our DFT code (4 atoms): 8 s on 16 vCPUs (Intel Xeon).", "r²SCAN+rVV10 relaxation of a slab in our DFT code, 3 runs (48 to 96 atoms): 38 to 378 s each on 16 vCPUs (AMD EPYC, Intel Xeon).", "r²SCAN+rVV10 single point of a slab in our DFT code, 3 runs (48 to 96 atoms): 11 to 68 s each on 16 vCPUs (AMD EPYC, Intel Xeon)."]}